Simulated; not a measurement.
{"series": "Pairs of a vacancy of B with a defect on a site of N in zinc-blende BN, at the charge -2", "what_changes": "the partner", "about": "These values are gathered from the members' own records, and the series may have further members that aren't given here. A pair of members is compared in the methods that have both. The methods disagree on it if two put it in opposite orders, each by more than any stated margin, and it's otherwise too close to tell if one is within that margin. Signs are counted likewise. A percentage is null where the mean size is within the margin. Agreement between methods doesn't show that they're right.", "quantities": [{"quantity": "the relaxation volume with the Fermi level tied to the valence band's edge, in Å³", "methods_and_checks": ["Plane-wave PAW DFT, from supercells' stresses, with each method on its own lattice. Against measurements, and as a share of their mean size, HSE06 missed the volumes of 12 dopants in Si, Ge, GaAs and diamond by 20% on average, the pressure shifts of 16 levels in Si, Ge, GaAs and InP by 19%, and the traceless dipoles of 6 defects in Si and diamond by 26%, with every clear sign right. Most of those levels' shifts are largely the band's own. No other host was checked, and so no oxide or nitride."], "members": [{"member": "C on a site of N", "HSE06": 3.2, "DD-r²SCAN": 3.3, "r²SCAN": 3.3}, {"member": "O on a site of N", "HSE06": 2.0, "DD-r²SCAN": 2.0, "r²SCAN": 2.0}, {"member": "S on a site of N", "HSE06": 8.9, "DD-r²SCAN": 9.1, "r²SCAN": 9.2}, {"member": "a vacancy of N", "HSE06": -0.2, "DD-r²SCAN": -0.1, "r²SCAN": -0.2}], "agreement": {"margin": 0.7, "all methods": {"on_each_member's_sign": {"agree": 3, "disagree": 0, "too_close_to_tell": 1}, "on_each_pair's_order": {"agree": 6, "disagree": 0}}, "DD-r²SCAN against HSE06": {"on_each_member's_sign": {"agree": 3, "disagree": 0, "too_close_to_tell": 1}, "on_each_pair's_order": {"agree": 6, "disagree": 0}, "mean_difference": 0.1, "mean_absolute_difference_as_percent_of_the_mean_size": 2.8, "mean_absolute_difference_in_changes_between_members_as_percent_of_their_mean_size": 2.1}, "r²SCAN against HSE06": {"on_each_member's_sign": {"agree": 3, "disagree": 0, "too_close_to_tell": 1}, "on_each_pair's_order": {"agree": 6, "disagree": 0}, "mean_difference": 0.1, "mean_absolute_difference_as_percent_of_the_mean_size": 2.8, "mean_absolute_difference_in_changes_between_members_as_percent_of_their_mean_size": 3.5}}}]}